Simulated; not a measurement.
{"formula": "LaPd4Si12", "space_group": "Im-3", "property": "plasma frequency and Fermi velocity", "method": {"name": "r²SCAN", "program": "The DFT code and BoltzTraP2 26.3.1", "known_error": "In our tests on 28 metals, its plasma frequencies missed the measured ones by 13% in the median and were mostly too high, most of all in the magnets Fe and FeSn, at 1.7 and 2.6 times the measured."}, "notes": ["BoltzTraP2 interpolated the bands from 741 irreducible k-points. The sums over the Fermi surface are at 300 K, without spin–orbit coupling. The plasma frequency is Drude's, unscreened. All electrons are taken to have one mean free path λ, which isn't calculated. Correlations that make electrons heavier are left out."], "values": {"plasma_frequency_eV": 3.85, "rms_fermi_velocity_1e5_m_per_s": 4.31, "resistivity_times_mean_free_path_1e-16_ohm_m2": 16.1}, "structure": {"cell": {"a": 8.375}, "sites": [["La", "2a", 0, 0, 0], ["Pd", "8c", 0.25, 0.25, 0.25], ["Si", "24g", 0, 0.1493, 0.3595]], "relaxed_in": "r²SCAN", "starting_structure": "a guess, made by putting other elements into a known structure and scaling its cell"}, "ground_state": {"method": "r²SCAN", "program": "dft", "energy_above_hull_meV_per_atom": 166, "magnetic_order": "none"}, "notes_on_the_results": {"notes": ["On their own k-mesh, these sums have 0.53 states per eV and atom at the Fermi level."]}, "run_times": {"this_property": ["r²SCAN single point with band energies, 9 runs (17 atoms, 6×6×6 k-mesh): from 6 s (bands at 23 k-points) to 30 s (bands at 741 k-points) on 16 vCPUs (AMD EPYC), summing to 2.7 min.", "BoltzTraP2, band interpolation and Boltzmann transport, 5 runs (17 atoms, 6 bands): from 3 s (23 irreducible k-points) to 8 s (741 irreducible k-points) on 4 vCPUs (AMD EPYC), summing to 26 s.", "Together these used 44 vCPU-minutes."]}}